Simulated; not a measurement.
{"formula": "BaAg2F8", "space_group": "I-4", "property": "elastic stiffness", "method": {"name": "r²SCAN, from the stresses under strains of about 1% with the atoms relaxed, at 0 K", "program": "dft", "known_error": "In our tests of r²SCAN on semiconductors and insulators without moments, the bulk modulus was typically 6% from the measured one (167 crystals), and the shear modulus 4%, mostly too high (57)."}, "notes": ["The constants are the independent ones, in Voigt's notation, with x along a and y in the plane of a and b.", "The first three moduli are a polycrystal's, as Hill's means of Reuss's and Voigt's bounds, and they give the sound speeds and the Debye temperature. The hydrostatic bulk modulus is a single crystal's, in the limit of zero pressure. The minimum conductivity is Cahill's estimate of what vibrations alone would carry in the same solid fully disordered, at high temperature, and isn't the crystal's.", "An elastically stable crystal can still have unstable vibrations.", "The remaining notes are on the crystal's structure and ground state.", "In our tests on oxides and fluorides of Cu or Ag that is beyond divalent, the gap in r²SCAN was typically 45 to 65% narrower than HSE06's, which may itself be too wide."], "values": {"bulk_modulus_GPa": 27.6, "shear_modulus_GPa": 8.6, "young_modulus_GPa": 23.4, "poisson_ratio": 0.36, "elastically_stable": true, "elastic_constants_GPa": {"C11": 39.2, "C12": 26.7, "C13": 20.9, "C33": 34.8, "C44": 9.2, "C66": 11.8, "C16": -2.8}, "density_g_per_cm3": 4.9, "hydrostatic_bulk_modulus_GPa": 27.4, "bulk_modulus_bounds_GPa": [27.4, 27.8], "shear_modulus_bounds_GPa": [8.2, 9.0], "universal_anisotropy_index": 0.49, "bulk_over_shear_modulus": 3.2, "young_moduli_along_x_y_z_GPa": [17.5, 17.5, 21.5], "linear_compressibilities_along_x_y_z_per_TPa": [9.79, 9.79, 17.0], "longitudinal_sound_speed_km_per_s": 2.82, "transverse_sound_speed_km_per_s": 1.33, "mean_sound_speed_km_per_s": 1.49, "debye_temperature_K": 178, "minimum_lattice_thermal_conductivity_W_per_m_K": 0.49}, "structure": {"cell": {"a": 9.769, "c": 7.175}, "sites": [["Ag", "8g", 0.1607, 0.2166, 0.6182], ["Ba", "2a", 0, 0, 0], ["Ba", "2c", 0, 0.5, 0.25], ["F", "8g", 0.0213, 0.827, 0.7011], ["F", "8g", 0.041, 0.7822, 0.2878], ["F", "8g", 0.105, 0.6065, 0.9562], ["F", "8g", 0.1577, 0.2482, 0.025]], "relaxed_in": "r²SCAN", "starting_structure": "a guess, made by putting other elements into another crystal's structure, and relaxing or resizing it with learned potentials"}, "ground_state": {"method": "r²SCAN", "program": "dft", "energy_above_hull_meV_per_atom": 0, "magnetic_order": "none"}, "run_times": {"this_property": ["r²SCAN relaxation in a fixed cell for the elastic constants, 5 runs (22 atoms, 4×4×4 k-mesh): from 14 s (3 steps) to 46 s (5 steps) on 16 vCPUs (AMD EPYC), summing to 2.5 min."]}}